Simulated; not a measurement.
{"formula": "BaCu3In2", "space_group": "Cmcm", "property": "orbital make-up of the electronic states", "method": {"name": "r²SCAN, with Löwdin's projections of the states", "program": "our DFT code", "known_error": "In our tests on 61 crystals, our DFT code and VASP agreed within 0.05 eV on a centre and 1 point on a share nine times in ten, but another choice of orbitals often changes a share by 10 to 60% of itself, and typically moves a centre by 0.1 eV, or by 0.3 for an early metal's d and 0.7 for a metal's p."}, "notes": ["Our DFT code projects the states on free atoms' orbitals, made orthogonal by Löwdin's method, and our own script averages over energy, so counts and shares are approximate.", "A shell's centre is the mean energy of the middle 80% of its filled states, over all its element's atoms, and its marks are the means around their 10% and 90% points. Its count includes its share of the bonds, so a formally empty shell has one too.", "Energies are from the Fermi level, and states are counted down to −12 eV, or −17 for Ba 5p, In 5s and In 5p. A shell may have gaps between its marks, so its centre is a mean and needn't be a level. Weight in a distant band can pull a mark far out, and the centre too.", "Densities of states are of both spins, and are converged to about 5%, except beside narrow peaks and in dips. Those at the Fermi level are averaged over about 0.1 eV, so beside a steep edge they take in its tail.", "The rest of the states lies in shells that aren't named, such as most elements' outer s, or in no orbital, as between the atoms. Most metals' empty p shells aren't projected on, so their neighbours' counts and shares take in part of that weight.", "The empty d shell of Ba is projected on for the shares, and not for the counts.", "The d shell of Ba is wide enough to take in part of the neighbours' states, so its weight at the Fermi level can be too high.", "These states are calculated without spin–orbit coupling, which would split Ba 5p and In 5p."], "values": {"filled_shells": {"Ba 5p": {"electrons_per_atom": 6.0, "centre_eV": -13.77, "lower_mark_eV": -13.9, "upper_mark_eV": -13.3}, "Cu 3d": {"electrons_per_atom": 9.8, "centre_eV": -2.95, "lower_mark_eV": -3.7, "upper_mark_eV": -2.3}, "In 5s": {"electrons_per_atom": 1.3, "centre_eV": -5.77, "lower_mark_eV": -8.2, "upper_mark_eV": -1.5}, "In 5p": {"electrons_per_atom": 2.7, "centre_eV": -2.78, "lower_mark_eV": -6.8, "upper_mark_eV": -0.3}}, "states_at_the_fermi_level_per_eV_per_atom": 0.44, "mean_states_per_eV_per_atom_in_ranges_from_the_fermi_level": {"−1.5 to 0 eV": 0.41, "−0.3 to 0 eV": 0.52, "0 to 0.3 eV": 0.38, "0 to 1.5 eV": 0.36}, "shares_at_the_fermi_level_percent": {"In 5p": 46, "Ba 5d": 23, "Cu 3d": 11, "In 5s": 4, "the rest": 17}, "states_at_the_fermi_level_per_eV_per_atom_of_its_element": {"Ba 5d": 0.6, "Cu 3d": 0.098, "In 5s": 0.056, "In 5p": 0.6}}, "structure": {"cell": {"a": 10.717, "b": 8.048, "c": 6.031}, "sites": [["Ba", "4c", 0, 0.1726, 0.25], ["Cu", "4c", 0, 0.5994, 0.25], ["Cu", "8g", 0.1753, 0.7861, 0.25], ["In", "8e", 0.3007, 0, 0]], "relaxed_in": "r²SCAN", "starting_structure": "a guess, made by putting other elements into a known structure and scaling its cell"}, "ground_state": {"method": "r²SCAN", "program": "our DFT code", "energy_above_hull_meV_per_atom": 165, "magnetic_order": "none"}, "notes_on_the_results": {"notes": ["Within 1.5 eV of the Fermi level the density of states, per eV and atom and averaged over about 0.1 eV, is highest (0.55) at −0.30 eV. Within 1.5 eV of the Fermi level it is lowest (0.30) at +1.20 eV."]}, "run_times": {"this_property": ["Our DFT code, r²SCAN single point with density of states, 2 runs (12 atoms, 6×6×6 k-mesh, 1,100-point k-mesh for the density of states): 34 to 42 s each on 16 vCPUs (AMD EPYC).", "Of these, the runs added for the analysis of the shells (methods run: r²SCAN) used 11 vCPU-minutes.", "Of these, the runs added for the analysis of the Fermi level (methods run: r²SCAN) used 9.1 vCPU-minutes.", "A calculation may also rest on runs that weren't added for it."]}}